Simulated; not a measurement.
{"series": "Wet etching by HO₂⁻, keeping its O–O bond, with 3 further water molecules: MH₂ with two M′H₃ groups, one of which leaves", "what_changes": "the elements M and M′", "about": "These values are gathered from the members' own records, and the series may have further members that aren't given here. A pair of members is compared in the methods that have both. The methods disagree on it if two put it in opposite orders, each by more than any stated margin, and it's otherwise too close to tell if one is within that margin. Signs are counted likewise. A percentage is null where the mean size is within the margin. Agreement between methods doesn't show that they're right.", "quantities": [{"quantity": "the free-energy barrier at 25 °C, in kJ/mol, as the largest rise from the separate reactants, their complex or an intermediate", "methods_and_checks": ["Each cluster is a free molecule, whose name gives the bond that breaks after a dash, or as atoms 1 and 2 of its SMILES, and one step's rate isn't a film's etch rate. The functionals' values are def2-TZVPD single points by PySCF 2.15.1, in SMD water unless another continuum is named, on B3LYP-D4's structures, which a learned potential proposed, and with B3LYP-D4's vibrations. Any CCSD(T) is Psi4 1.11's DLPNO, with MP2's correction to the basis limit and ωB97M-V's solvation. The separate reactants are the cluster alone, and the etchant with its waters, each at 1 mol/L but for water, which is pure. Every method's barrier is along the path whose top is the lowest found by ωB97M-V, though it may start from a minimum beside that path, and every method's highest free energy is on that same path, which needn't be the lowest by the other methods. These calculations missed their check against measurements. ωB97M-V's barriers are 13 kJ/mol (17%) off on average for molecules in water, and order 49 of 53 clearly different pairs rightly, but its differences are about as far off as the measured ones are large. Against films' etch rates it's 27 kJ/mol (30%) off for Si, Ge and their compounds, and 44 (54%) too low for metals' oxides. It orders only 24 of 35 clear pairs of films rightly, and wrongly makes nitride faster than silica in dilute HF, and Ge slower than Si in H₂O₂."], "members": [{"member": "SiH₂(SiH₃)–SiH₃", "note": "Associative. Its record lists a doubt.", "ωB97M-V": 75.6, "PBE0-D3(BJ)": 86.7, "r²SCAN-D4": 83.9, "LC-ωPBE-D3(BJ)": 99.6, "CCSD(T)": 86.9, "ωB97M-V in C-PCM": 66.9}, {"member": "SiH₂(GeH₃)–GeH₃", "note": "Associative.", "ωB97M-V": 50.1, "PBE0-D3(BJ)": 61.1, "r²SCAN-D4": 56.1, "LC-ωPBE-D3(BJ)": 76.4, "ωB97M-V in C-PCM": 42.8}, {"member": "GeH₂(SiH₃)–SiH₃", "note": "Direct. Its record lists a doubt.", "ωB97M-V": 132.1, "PBE0-D3(BJ)": 138.3, "r²SCAN-D4": 136.1, "LC-ωPBE-D3(BJ)": 151.0, "ωB97M-V in C-PCM": 124.9}, {"member": "GeH₂(GeH₃)–GeH₃", "note": "Direct. Its record lists a doubt.", "ωB97M-V": 119.0, "PBE0-D3(BJ)": 118.9, "r²SCAN-D4": 110.0, "LC-ωPBE-D3(BJ)": 130.9, "ωB97M-V in C-PCM": 112.2}], "agreement": {"margin": 4.0, "all methods": {"on_each_member's_sign": {"agree": 4, "disagree": 0}, "on_each_pair's_order": {"agree": 6, "disagree": 0}}, "PBE0-D3(BJ) against ωB97M-V": {"on_each_member's_sign": {"agree": 4, "disagree": 0}, "on_each_pair's_order": {"agree": 6, "disagree": 0}, "mean_difference": 7.05, "mean_absolute_difference_as_percent_of_the_mean_size": 7.5, "mean_absolute_difference_in_changes_between_members_as_percent_of_their_mean_size": 13.3}, "r²SCAN-D4 against ωB97M-V": {"on_each_member's_sign": {"agree": 4, "disagree": 0}, "on_each_pair's_order": {"agree": 6, "disagree": 0}, "mean_difference": 2.33, "mean_absolute_difference_as_percent_of_the_mean_size": 7.2, "mean_absolute_difference_in_changes_between_members_as_percent_of_their_mean_size": 18.6}, "LC-ωPBE-D3(BJ) against ωB97M-V": {"on_each_member's_sign": {"agree": 4, "disagree": 0}, "on_each_pair's_order": {"agree": 6, "disagree": 0}, "mean_difference": 20.3, "mean_absolute_difference_as_percent_of_the_mean_size": 21.5, "mean_absolute_difference_in_changes_between_members_as_percent_of_their_mean_size": 16.7}, "ωB97M-V in C-PCM against ωB97M-V": {"on_each_member's_sign": {"agree": 4, "disagree": 0}, "on_each_pair's_order": {"agree": 6, "disagree": 0}, "mean_difference": -7.5, "mean_absolute_difference_as_percent_of_the_mean_size": 8.0, "mean_absolute_difference_in_changes_between_members_as_percent_of_their_mean_size": 2.0}}}, {"quantity": "the path's highest free energy above the separate reactants at 25 °C, in kJ/mol", "methods_and_checks": ["Each cluster is a free molecule, whose name gives the bond that breaks after a dash, or as atoms 1 and 2 of its SMILES, and one step's rate isn't a film's etch rate. The functionals' values are def2-TZVPD single points by PySCF 2.15.1, in SMD water unless another continuum is named, on B3LYP-D4's structures, which a learned potential proposed, and with B3LYP-D4's vibrations. Any CCSD(T) is Psi4 1.11's DLPNO, with MP2's correction to the basis limit and ωB97M-V's solvation. The separate reactants are the cluster alone, and the etchant with its waters, each at 1 mol/L but for water, which is pure. Every method's barrier is along the path whose top is the lowest found by ωB97M-V, though it may start from a minimum beside that path, and every method's highest free energy is on that same path, which needn't be the lowest by the other methods. These calculations missed their check against measurements. ωB97M-V's barriers are 13 kJ/mol (17%) off on average for molecules in water, and order 49 of 53 clearly different pairs rightly, but its differences are about as far off as the measured ones are large. Against films' etch rates it's 27 kJ/mol (30%) off for Si, Ge and their compounds, and 44 (54%) too low for metals' oxides. It orders only 24 of 35 clear pairs of films rightly, and wrongly makes nitride faster than silica in dilute HF, and Ge slower than Si in H₂O₂."], "members": [{"member": "SiH₂(SiH₃)–SiH₃", "ωB97M-V": 75.6, "PBE0-D3(BJ)": 86.7, "r²SCAN-D4": 83.9, "LC-ωPBE-D3(BJ)": 99.6, "CCSD(T)": 86.9, "ωB97M-V in C-PCM": 66.9}, {"member": "SiH₂(GeH₃)–GeH₃", "ωB97M-V": 50.1, "PBE0-D3(BJ)": 61.1, "r²SCAN-D4": 56.1, "LC-ωPBE-D3(BJ)": 76.4, "ωB97M-V in C-PCM": 42.8}, {"member": "GeH₂(SiH₃)–SiH₃", "ωB97M-V": 132.1, "PBE0-D3(BJ)": 138.3, "r²SCAN-D4": 136.1, "LC-ωPBE-D3(BJ)": 151.0, "ωB97M-V in C-PCM": 124.9}, {"member": "GeH₂(GeH₃)–GeH₃", "ωB97M-V": 119.0, "PBE0-D3(BJ)": 118.9, "r²SCAN-D4": 110.0, "LC-ωPBE-D3(BJ)": 130.9, "ωB97M-V in C-PCM": 112.2}], "agreement": {"margin": 4.0, "all methods": {"on_each_member's_sign": {"agree": 4, "disagree": 0}, "on_each_pair's_order": {"agree": 6, "disagree": 0}}, "PBE0-D3(BJ) against ωB97M-V": {"on_each_member's_sign": {"agree": 4, "disagree": 0}, "on_each_pair's_order": {"agree": 6, "disagree": 0}, "mean_difference": 7.05, "mean_absolute_difference_as_percent_of_the_mean_size": 7.5, "mean_absolute_difference_in_changes_between_members_as_percent_of_their_mean_size": 13.3}, "r²SCAN-D4 against ωB97M-V": {"on_each_member's_sign": {"agree": 4, "disagree": 0}, "on_each_pair's_order": {"agree": 6, "disagree": 0}, "mean_difference": 2.33, "mean_absolute_difference_as_percent_of_the_mean_size": 7.2, "mean_absolute_difference_in_changes_between_members_as_percent_of_their_mean_size": 18.6}, "LC-ωPBE-D3(BJ) against ωB97M-V": {"on_each_member's_sign": {"agree": 4, "disagree": 0}, "on_each_pair's_order": {"agree": 6, "disagree": 0}, "mean_difference": 20.3, "mean_absolute_difference_as_percent_of_the_mean_size": 21.5, "mean_absolute_difference_in_changes_between_members_as_percent_of_their_mean_size": 16.7}, "ωB97M-V in C-PCM against ωB97M-V": {"on_each_member's_sign": {"agree": 4, "disagree": 0}, "on_each_pair's_order": {"agree": 6, "disagree": 0}, "mean_difference": -7.5, "mean_absolute_difference_as_percent_of_the_mean_size": 8.0, "mean_absolute_difference_in_changes_between_members_as_percent_of_their_mean_size": 2.0}}}]}